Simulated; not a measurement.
{"reaction": "Rh(EtCp)(CO)2 + OH → Rh(cyclo[C(CHCH3)CHCHCHCH])(CO)2 + H2O", "what": "Abstraction in the gas: OH takes H from C.", "abbreviations": {"EtCp": "ethylcyclopentadienyl, C7H9"}, "about": "One reaction of two uncharged molecules in the gas. The first is a precursor for atomic layer or chemical vapour deposition, a fragment of one or the product of its earlier exchanges, and the other a co-reactant, etchant, by-product or radical that it may meet. Such reactions run where doses overlap, and are only analogues of those on a surface. The reaction was listed by rule, so the same pair may react faster in another way, and its molecules may never have been made. Each is taken as a monomer, though some, such as BH3 and many of Al's, dimerise. Formulas show which atoms are joined, and no multiple bonds.", "method": {"program": "PySCF 2.15.1, in Gaussian basis sets with density fitting. Elements beyond Kr have scalar-relativistic core potentials, and lighter ones no relativity.", "search": "The learned potential OrbMol-v2 searched each molecule's shapes, conformers and spins. It sought the path from random guesses with the bonds half made, and by drawing the free molecules together, and followed each saddle down on both sides. Isomers of one complex are taken to interconvert freely.", "structures": "The lowest few forms of each molecule and the lowest path's saddles were relaxed in ωB97X-D3(BJ), in def2-TZVP with def2-SVP on C and H. So were that path's intermediates, and the reactants' complex and the deepest one where the potential binds them by over 34 kJ/mol, in one whole spin. That functional also gave the harmonic vibrations (by finite differences), the dipoles, the Mayer bond orders and the Hirshfeld charges, whose free atoms are spherical, spin-restricted Hartree–Fock ones.", "energies": "Single points on those structures in def2-TZVPD, with no counterpoise correction. ωB97M-V is the main method, and each molecule has the spin that is lowest in it. Open shells are unrestricted, and so is a singlet saddle, pair's complex or molecule with a partly filled d shell, where ωB97X-D3(BJ) finds that lower. Those states were tested for stability only in that functional, from which the others start. The d⁰ molecules of Cr, Ru and Os were tested too, unless a doubt says otherwise, but are taken as open shells only where all four functionals prefer that by 8 kJ/mol or more, since exact exchange favours it. Other singlet molecules are restricted and untested. r²SCAN has no exact exchange, and usually puts barriers too low. Spin–orbit coupling is left out, but for the levels of free O, OH and halogen atoms, which are from separate first-order PBE0 runs in our DFT code.", "thermal_terms": "Ideal gases at 1 bar, of rigid rotors with unscaled harmonic vibrations, each in one conformer. The entropy of modes under about 100 cm⁻¹ is damped by Grimme's formula. All the methods share these terms.", "rates": "Transition-state theory from the free reactants over each saddle, with Eckart's tunnelling. That is in series with their meeting, as hard spheres 5 Å across, and with the products' parting, by detailed balance with such a meeting (or for a single product, with its falling apart at kT/h). They're forward rates, in the limit of high pressure, with any complex in a steady state. An error of 10 kJ/mol changes one eightfold at 300 °C. The shared entropies' error can be tenfold too, and isn't in the spread."}, "known_errors": ["Against measurements on small molecules, ωB97M-V missed three of our five marks. Its reaction enthalpies are off by 7 kJ/mol on average (8%) in 27 cases with no transition metal, which passed, and by 20 (24%) in 14 with one, which missed. Its 16 rates of abstraction are off threefold on average, which passed. Its 12 other rates are off twentyfold, and their changes between like cases by 106%, which missed. The worst are its only two of transition metals: Ti(NMe2)4 with NH3 is ten million times too slow, for no known reason, and Fe(CO)4 with H2, which changes spin, 20,000 times too fast. Its 20 activation energies are off by 7 kJ/mol (42%), which missed. In that order CCSD(T), which lacks that Ti case, is off by 6%, 16%, elevenfold, eightfold and 21%. Four more cases have no calculated rate. Nearly all the rates are of silanes and germanes, and none is of Mo, W, Ru, Rh or Ir, nor of an exchange between centres, a silylation, an addition to an oxo or a transfer of O.", "In 47 random cases with a rate, most of them small, a separate search from other random starts gave one over ten times higher in 1 (2%), by 300,000 times, and over ten times lower in 2.", "DFT refines only the potential's lowest saddle for a stage, unless that fails. "], "molecules": {"Rh(EtCp)(CO)2": {"spin": "singlet", "reacting_bonds": ["C–H 1.10 Å, order 0.94"], "charges_e": ["Rh +0.21", "C -0.07"], "dipole_D": 2.66, "symmetry_number": 1}, "OH": {"spin": "doublet", "dipole_D": 1.75, "symmetry_number": 1}, "Rh(cyclo[C(CHCH3)CHCHCHCH])(CO)2": {"spin": "doublet", "charges_e": ["Rh +0.21"], "dipole_D": 2.26, "symmetry_number": 1}, "H2O": {"spin": "singlet", "reacting_bonds": ["O–H 0.96 Å, order 1.00"], "dipole_D": 2.05, "symmetry_number": 2}}, "reaction_enthalpy_at_298_K_kJ_mol": {"ωB97M-V": -120.2, "PW6B95-D3(BJ)": -129.7, "PBE0-D3(BJ)": -127.9, "r²SCAN-D4": -136.6, "range": "16.4 kJ/mol, 13% of their mean size", "signs": "agree"}, "of_which_zero_point_kJ_mol": -4.4, "reaction_entropy_at_298_K_J_mol_K": 15.2, "ωB97M-V_reaction_free_energy_at_1_bar_kJ_mol": {"100 °C": -125.8, "200 °C": -127.2, "300 °C": -128.6, "400 °C": -130.0}, "paths": [{"whole_spin": "doublet", "tries": 224, "path": "The lowest found. A lower one may exist.", "stages": [{"saddle_between": "the reactants' complex and the products' complex, by descents on the potential, whose saddle is like this one", "imaginary_mode_cm-1": "1694i", "enthalpy_over_the_free_reactants_at_298_K_kJ_mol": {"ωB97M-V": -28.6, "PW6B95-D3(BJ)": -34.6, "PBE0-D3(BJ)": -38.8, "r²SCAN-D4": -59.6, "range": "31.0 kJ/mol, 77% of their mean size", "signs": "agree"}, "of_which_zero_point_kJ_mol": -6.2, "entropy_at_298_K_J_mol_K": -147.0, "parting": ["C–H 1.34 Å, order 0.54"], "forming": ["O–H 1.27 Å, order 0.44"], "other_bonds_between_the_two": ["Rh–O 2.45 Å, order 0.31"], "charge_on_the_first_reactants_atoms_e": 0.24, "spin_on_them": 0.77, "structure_Å": "Rh 0.00 0.00 0.00; C -2.68 -3.12 1.43; H -3.16 -3.96 0.92; H -3.28 -2.22 1.22; H -2.75 -3.31 2.52; C -1.24 -2.95 0.95; H -0.66 -3.88 0.90; H -1.26 -2.48 -0.30; C -0.48 -1.84 1.46; C -0.98 -0.56 1.91; H -2.02 -0.35 2.15; C 0.13 0.31 2.23; H 0.05 1.30 2.69; C 1.31 -0.33 1.82; H 2.32 0.06 1.89; C 0.92 -1.60 1.24; H 1.62 -2.34 0.83; C -1.09 1.42 -0.63; O -1.74 2.29 -0.97; C 1.18 0.07 -1.50; O 1.90 0.08 -2.38; O -1.09 -1.75 -1.33; H -1.94 -1.54 -1.72"}], "lowest_complexes_found": [{"what": "the reactants' complex", "enthalpy_over_the_free_reactants_at_298_K_kJ_mol": {"ωB97M-V": -74.6, "PW6B95-D3(BJ)": -73.9, "PBE0-D3(BJ)": -66.5, "r²SCAN-D4": -81.1, "range": "14.6 kJ/mol, 20% of their mean size", "signs": "agree"}, "entropy_at_298_K_J_mol_K": -134.7, "parting": ["C–H 1.10 Å, order 0.92"], "forming": ["O–H 2.44 Å, order 0.00"], "other_bonds_between_the_two": ["Rh–O 2.31 Å, order 0.60"], "charge_on_the_first_reactants_atoms_e": 0.34, "spin_on_them": 0.64}]}], "rates": {"°C": [100, 200, 300, 400], "log10_rate_constant_cm3_per_molecule_and_s": {"ωB97M-V": [-10.1, -10.7, -11.1, -11.3], "PW6B95-D3(BJ)": [-9.6, -10.1, -10.6, -10.9], "PBE0-D3(BJ)": [-9.4, -9.8, -10.2, -10.6], "r²SCAN-D4": [-9.3, -9.2, -9.2, -9.3], "range": [0.8, 1.5, 1.9, 2.0]}, "ωB97M-V_log10_chance_per_collision": [-0.9, -1.5, -2.0, -2.2], "ωB97M-V_limited_at_300_°C_by": "a saddle", "ωB97M-V_tunnelling_factor_at_the_highest_saddle": [1.0, 1.0, 1.0, 1.0]}, "doubts": ["Some of these results are doubtful; see the notes after them."], "notes_on_the_results": {"doubts": ["Its highest saddle lies below the free reactants in electronic energy, where transition-state theory overstates the rate. No barrier was sought on the way into the complex before it."]}, "run_times": ["search over shapes, conformers and spins, with the learned potential OrbMol-v2, 4 runs (2 to 21 atoms): 9 to 160 s each on 4 vCPUs (AMD EPYC, Intel Xeon).", "ωB97X-D3(BJ) relaxations and vibrations, and single points in four functionals, in PySCF, 2 runs (20 to 21 atoms): 4,668 to 8,826 s each on 8 vCPUs (AMD EPYC).", "ωB97X-D3(BJ) relaxations and vibrations, and single points in four functionals, in PySCF, 2 runs (2 to 3 atoms): 7 to 18 s each on 4 vCPUs (AMD EPYC).", "search for a reaction's path, with the learned potential OrbMol-v2, 2 runs (23 atoms): 1,428 to 1,447 s each on 16 vCPUs (AMD EPYC).", "ωB97X-D3(BJ) saddle search and vibrations, and single points in four functionals, in PySCF (23 atoms): 2,752 s on 16 vCPUs (AMD EPYC).", "ωB97X-D3(BJ) relaxation of a complex, its vibrations, and single points in four functionals, in PySCF (23 atoms): 5,235 s on 16 vCPUs (AMD EPYC)."]}